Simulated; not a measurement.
{"formula": "FrFeS2", "space_group": "C2/c", "property": "altermagnetism and spin splitting", "method": {"name": "r²SCAN+rVV10", "program": "dft", "known_error": "Its classing of a given order agreed with a second analysis for all 137 antiferromagnets in our tests, so it is as sure as the calculated order and structure."}, "notes": ["The values leave out spin–orbit coupling.", "The remaining notes are on the crystal's structure and ground state.", "Nearly all the compounds of Fr from which the hull is built are copies of like elements' compounds, so a missing competing phase is likelier than usual.", "Without a U, the gap in r²SCAN+rVV10 of a compound with moments on an open d shell can be several times too narrow.", "r²SCAN+rVV10 can choose the wrong magnetic order, or give one to a crystal that really has none."], "values": {"is_altermagnet": false, "largest_spin_moment_within_a_sphere_μB": 3.28}, "structure": {"cell": {"a": 7.545, "b": 12.352, "c": 5.511, "beta": 111.13}, "sites": [["Fr", "4e", 0, 0.147, 0.25], ["Fe", "4e", 0, 0.5013, 0.25], ["S", "8f", 0.1781, 0.4002, 0.0901]], "relaxed_in": "r²SCAN+rVV10", "starting_structure": "a guess, made by putting other elements into another crystal's structure, with its cell estimated from like compounds, by learned potentials and a fit to DFT's volumes"}, "ground_state": {"method": "r²SCAN+rVV10", "program": "dft", "energy_above_hull_meV_per_atom": 0, "magnetic_order": "antiferromagnetic"}, "notes_on_the_results": {"notes": ["In the calculated order, spins are opposed in all of the Fe–Fe pairs at 2.76 Å. The real crystal's pattern can be another.", "It isn't an altermagnet, since an inversion takes one spin's atoms to the other's, which makes the two spins' bands the same at every k-point. None of the orders that were searched is one."]}}